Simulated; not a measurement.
{"material": "amorphous Ge₁₅Si₁₄Sb₉Se₃₇.₈S₂₄.₂", "family": "chalcogenide glasses", "design": {"Ge": 15, "As": 0, "Sb": 9, "Si": 14, "Ga": 0, "chalcogens": {"Se": 61, "S": 39}}, "nominal_atomic_percent": {"Ge": 15, "Si": 14, "Sb": 9, "Se": 37.82, "S": 24.18}, "method": "One small cell of this glass, which a learned potential quenched from the melt. r²SCAN-D3 in the DFT code relaxed the atoms without spin, in a cell whose volume the potential had set, and HSE06 was run on the result. A gap lies between a cell's highest filled and lowest empty levels at Γ. The gap without tail states leaves about four orbitals per hundred atoms out of each band. The formation energy is from the elements' crystals, with no correction. The quench is many orders of magnitude faster than any real melt's, and the glass has no hydrogen or pores, so a deposited film may be denser or lighter. This composition may crystallise or unmix when it is really melted. In tests r²SCAN-D3 lowered the potential's resting cells by 20 to 75 meV/atom, so the potential's structures are approximate.", "check_against_measurements": "None of these values has been checked against measurements.", "atoms_in_the_cell": {"Ge": 12, "S": 19, "Sb": 6, "Se": 30, "Si": 11}, "shows_crystalline_order": false, "formation_energy_ev_per_atom": -0.352, "r2scan_gap_ev": 1.955, "r2scan_gap_without_tail_states_ev": 2.279, "hse06_gap_ev": 2.499, "hse06_gap_without_tail_states_ev": 2.825, "relaxation": {"converged": true, "steps": 18, "energy_change_ev": -1.805, "largest_force_left_ev_per_angstrom": 0.035}, "structure_from_the_learned_potential": {"cubic_cell_side_angstrom": 13.271, "positions_angstrom": {"Ge": [[8.473, 9.947, 9.869], [9.6, 4.407, 5.863], [9.947, 5.381, 12.266], [5.726, 11.788, 11.2], [12.979, 0.5, 1.322], [5.242, 2.446, 2.262], [3.936, 4.709, 12.136], [3.532, 6.256, 9.014], [9.126, 3.974, 2.499], [0.074, 6.669, 2.482], [1.9, 1.66, 3.794], [7.627, 9.721, 13.022]], "S": [[11.622, 10.47, 7.805], [2.234, 5.312, 0.221], [9.414, 8.213, 5.214], [2.002, 10.115, 8.381], [12.92, 9.474, 10.919], [2.913, 2.274, 1.599], [11.267, 5.766, 6.375], [10.356, 2.343, 5.394], [10.336, 3.115, 12.743], [8.099, 10.959, 7.929], [8.174, 4.825, 10.845], [13.102, 7.352, 8.515], [11.147, 5.726, 2.917], [8.626, 3.885, 7.788], [3.638, 9.244, 0.277], [2.797, 7.749, 10.566], [11.118, 11.199, 4.281], [12.15, 2.259, 2.442], [5.927, 8.93, 6.298]], "Sb": [[3.557, 8.437, 2.565], [12.161, 10.369, 2.23], [5.223, 6.576, 6.066], [3.635, 11.655, 0.565], [12.544, 3.568, 0.382], [3.831, 2.764, 6.79]], "Se": [[0.428, 1.496, 12.569], [1.203, 2.756, 6.886], [2.716, 6.62, 6.834], [5.845, 6.244, 8.563], [6.14, 8.002, 2.718], [8.237, 5.818, 0.949], [9.953, 9.023, 1.804], [10.055, 0.656, 8.674], [6.235, 9.479, 10.651], [1.263, 12.663, 2.721], [4.199, 1.224, 4.698], [0.269, 13.175, 9.419], [9.701, 7.943, 9.522], [5.343, 6.598, 12.202], [5.632, 3.1, 12.762], [11.262, 12.293, 0.727], [9.323, 11.017, 11.729], [0.911, 12.38, 6.078], [1.406, 4.882, 3.706], [13.076, 8.118, 4.487], [2.982, 4.173, 10.04], [3.393, 12.053, 11.269], [4.015, 10.683, 3.823], [7.661, 11.186, 4.029], [6.324, 11.904, 0.3], [7.192, 0.8, 6.58], [4.923, 4.823, 2.773], [3.725, 0.647, 8.273], [7.955, 5.074, 4.37], [6.778, 0.406, 10.246]], "Si": [[1.125, 8.62, 9.617], [11.115, 6.996, 4.634], [0.289, 11.363, 8.023], [9.092, 1.938, 7.073], [9.517, 9.869, 3.876], [6.007, 9.632, 4.292], [6.924, 5.01, 12.504], [11.765, 8.858, 9.223], [7.991, 13.011, 8.438], [1.539, 0.647, 7.666], [2.829, 4.381, 2.042]]}}, "structure_relaxed_by_dft": {"cubic_cell_side_angstrom": 13.271, "positions_angstrom": {"Ge": [[8.153, 10.107, 9.643], [9.922, 4.46, 5.58], [10.098, 5.323, 11.637], [5.813, 12.122, 11.362], [13.181, 0.699, 0.769], [5.092, 1.863, 2.973], [4.149, 4.678, 12.481], [3.409, 6.146, 9.384], [9.819, 4.269, 2.102], [0.399, 6.86, 2.337], [1.57, 1.378, 3.752], [7.771, 9.774, 12.898]], "S": [[11.368, 10.097, 7.654], [2.741, 5.431, 0.777], [9.386, 8.345, 4.808], [1.612, 9.593, 8.247], [12.516, 9.379, 10.888], [2.917, 2.234, 1.897], [11.57, 5.924, 5.81], [10.74, 2.361, 5.567], [10.818, 3.207, 12.263], [8.002, 11.28, 7.749], [8.137, 4.303, 10.769], [12.624, 6.943, 8.82], [11.246, 6.352, 2.343], [8.958, 4.289, 7.586], [3.733, 9.632, 0.454], [2.328, 7.529, 10.859], [10.765, 11.564, 3.915], [12.751, 2.544, 1.959], [5.933, 8.851, 6.567]], "Sb": [[3.465, 8.355, 2.527], [11.948, 10.844, 1.848], [5.315, 6.449, 6.557], [4.241, 11.906, 1.167], [13.009, 3.79, 13.065], [3.782, 2.139, 6.988]], "Se": [[0.929, 1.677, 12.138], [1.192, 2.451, 7.23], [2.738, 6.149, 7.128], [5.727, 6.498, 9.131], [5.925, 7.662, 3.08], [8.591, 5.897, 0.569], [9.672, 9.434, 1.414], [10.01, 0.938, 8.872], [5.869, 9.927, 10.401], [1.221, 12.567, 2.211], [3.843, 0.584, 4.846], [0.055, 12.637, 9.551], [9.16, 7.943, 9.326], [5.562, 6.557, 12.308], [5.761, 3.091, 13.146], [11.228, 12.781, 0.273], [9.322, 11.092, 11.39], [0.591, 12.202, 6.134], [1.334, 5.079, 3.887], [13.083, 8.543, 4.154], [3.053, 4.025, 10.471], [3.643, 12.728, 12.033], [3.686, 10.293, 4.242], [7.267, 11.111, 4.01], [6.849, 12.068, 0.291], [7.363, 1.166, 6.556], [4.901, 4.225, 3.743], [3.499, 0.037, 8.459], [8.298, 4.851, 3.984], [6.596, 0.687, 10.129]], "Si": [[0.731, 8.327, 9.723], [11.196, 7.319, 4.258], [0.015, 10.984, 7.964], [9.322, 2.227, 7.153], [9.274, 10.096, 3.583], [5.786, 9.41, 4.53], [7.108, 4.85, 12.473], [11.351, 8.629, 9.213], [7.969, 0.011, 8.431], [1.311, 0.264, 7.871], [2.979, 4.286, 2.584]]}}, "run_times": ["a learned potential's quench at 0.5 K/ps in LAMMPS, 4 melts to a run, 4 runs (399 to 401 atoms): 5,338 to 6,087 s each on 4 vCPUs (AMD EPYC).", "a learned potential's quench of 6 small cells in LAMMPS (80 atoms): 190 s on 4 vCPUs (AMD EPYC).", "r²SCAN-D3 relaxation, 6 runs (78 to 83 atoms): 160 to 401 s each on 16 vCPUs (AMD EPYC, Intel Xeon).", "r²SCAN-D3 single point, 6 runs (78 to 83 atoms): 10 to 13 s each on 16 vCPUs (Intel Xeon).", "HSE06 single point, 6 runs (78 to 83 atoms): 28 to 39 s each on 16 vCPUs (Intel Xeon)."]}